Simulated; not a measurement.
{"formula": "La3Y3Al22", "space_group": "Cm", "property": "orbital make-up of the electronic states", "method": {"name": "r²SCAN, with Löwdin's projections of the states", "program": "our DFT code", "known_error": "In our tests on 61 crystals, our DFT code and VASP agreed within 0.05 eV on a centre and 1 point on a share nine times in ten, but another choice of orbitals often changes a share by 10 to 60% of itself, and typically moves a centre by 0.1 eV, or by 0.3 for an early metal's d and 0.7 for a metal's p."}, "notes": ["Our DFT code projects the states on free atoms' orbitals, made orthogonal by Löwdin's method, and our own script averages over energy, so counts and shares are approximate.", "A shell's centre is the mean energy of the middle 80% of its filled states, over all its element's atoms, and its marks are the means around their 10% and 90% points. Its count includes its share of the bonds, so a formally empty shell has one too.", "Energies are from the Fermi level, and states are counted down to −12 eV, or −17 for La 5d, Y 4d and Al 3p. A shell may have gaps between its marks, so its centre is a mean and needn't be a level. Weight in a distant band can pull a mark far out, and the centre too.", "Densities of states are of both spins, and are converged to about 5%, except beside narrow peaks and in dips. Those at the Fermi level are averaged over about 0.1 eV, so beside a steep edge they take in its tail.", "The rest of the states lies in shells that aren't named, such as most elements' outer s, or in no orbital, as between the atoms. Most metals' empty p shells aren't projected on, so their neighbours' counts and shares take in part of that weight.", "The d shells of La and Y are wide enough to take in part of the neighbours' states, so their weight in the filled states and at the Fermi level can be too high.", "The f shell of La is empty in the free atom, so its count is mixed in from other states, and its weight in the filled states and at the Fermi level depends much on the projection."], "structure": {"cell": {"a": 16.274, "b": 4.419, "c": 16.26, "beta": 105.08}, "sites": [["La", "2a", 0, 0, 0], ["La", "2a", 0.1865, 0, 0.8141], ["La", "2a", 0.5008, 0, 0.4996], ["Y", "2a", 0.3431, 0, 0.655], ["Y", "2a", 0.6859, 0, 0.314], ["Y", "2a", 0.8435, 0, 0.159], ["Al", "2a", 0.0479, 0, 0.227], ["Al", "2a", 0.095, 0, 0.405], ["Al", "2a", 0.142, 0, 0.5847], ["Al", "2a", 0.1963, 0, 0.1759], ["Al", "2a", 0.1998, 0, 0.0156], ["Al", "2a", 0.273, 0, 0.4522], ["Al", "2a", 0.3277, 0, 0.3069], ["Al", "2a", 0.3585, 0, 0.0088], ["Al", "2a", 0.4129, 0, 0.8583], ["Al", "2a", 0.4888, 0, 0.3008], ["Al", "2a", 0.4912, 0, 0.1416], ["Al", "2a", 0.5453, 0, 0.7268], ["Al", "2a", 0.5932, 0, 0.9073], ["Al", "2a", 0.6406, 0, 0.09], ["Al", "2a", 0.6944, 0, 0.6703], ["Al", "2a", 0.6997, 0, 0.5096], ["Al", "2a", 0.7732, 0, 0.9554], ["Al", "2a", 0.8274, 0, 0.8038], ["Al", "2a", 0.8593, 0, 0.5074], ["Al", "2a", 0.914, 0, 0.3595], ["Al", "2a", 0.9869, 0, 0.8001], ["Al", "2a", 0.9922, 0, 0.6408]], "relaxed_in": "r²SCAN", "starting_structure": "a guess, made by putting other elements into another crystal's structure, and relaxing or resizing it with learned potentials"}, "values": {"filled_shells": {"La 5d": {"electrons_per_atom": 2.6, "centre_eV": -2.61, "lower_mark_eV": -6.3, "upper_mark_eV": -0.6}, "La 4f": {"electrons_per_atom": 0.2, "centre_eV": -1.5, "lower_mark_eV": -4.3, "upper_mark_eV": -0.2}, "Y 4d": {"electrons_per_atom": 2.2, "centre_eV": -2.23, "lower_mark_eV": -6.2, "upper_mark_eV": -0.5}, "Al 3p": {"electrons_per_atom": 2.1, "centre_eV": -3.52, "lower_mark_eV": -7.5, "upper_mark_eV": -1.0}}, "states_at_the_fermi_level_per_eV_per_atom": 0.3, "mean_states_per_eV_per_atom_in_ranges_from_the_fermi_level": {"−1.5 to 0 eV": 0.37, "−0.3 to 0 eV": 0.28, "0 to 0.3 eV": 0.33, "0 to 1.5 eV": 0.53}, "shares_at_the_fermi_level_percent": {"Al 3p": 48, "Y 4d": 13, "La 5d": 12, "La 4f": 5, "the rest": 22}, "states_at_the_fermi_level_per_eV_per_atom_of_its_element": {"La 5d": 0.35, "La 4f": 0.13, "Y 4d": 0.37, "Al 3p": 0.18}}, "ground_state": {"method": "r²SCAN", "program": "our DFT code", "energy_above_hull_meV_per_atom": 23, "magnetic_order": "none"}, "notes_on_the_results": {"notes": ["Within 1.5 eV of the Fermi level the density of states, per eV and atom and averaged over about 0.1 eV, is highest (0.67) at the upper end of that range. Within 1.5 eV of the Fermi level it is lowest (0.27) at −0.10 eV."]}, "run_times": {"this_property": ["Our DFT code, r²SCAN single point with density of states (28 atoms, 192 k-points, 1,280-point k-mesh for the density of states): 5.5 min on 16 vCPUs (AMD EPYC)."]}}